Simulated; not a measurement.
{"material": "C2/c LiTa₃O₈(110) on Cmc2₁ K₂Se₃(100)", "family": "junctions of semiconductors and insulators", "design": {"substrate": "K2Se3", "film": "LiTa3O8", "fit": 1}, "method": "One abrupt interface between two stoichiometric slabs in vacuum, at 0 K, with the film strained to the substrate. Indices are on the axes of each space group's standard setting. Each crystal was relaxed beforehand in r²SCAN+rVV10 in VASP. The learned potential PET-MAD ranked its faces and endings, and with D3 chose the arrangement, and but for magnetic metals and some other magnets set the film's thinning and inner displacements and each slab's far face, which DFT holds as they are. r²SCAN+rVV10 in our DFT code (PAW, 480 eV, dipole correction) relaxed up to 6 Å on each side of the interface, and the same atoms of each slab alone, for up to three pairs of endings. The values are those of the pair with the highest work of separation less the cost of its two cuts, which is the potential's less what the bare slabs gain in DFT. Band edges are those of the unstrained bulk crystals in HSE06, plus any spin–orbit shift from r²SCAN in VASP, lined up by the atoms' potentials in each slab's middle, and followed to the interface along any field there.", "check_against_measurements": {"summary": "The valence offsets were compared with published measurements on 103 pairs, whatever face was measured, and the conduction offsets on 40, many of them derived from measured gaps. They were 0.91 and 0.93 eV off (root mean square). Half of the valence offsets were within 0.38 eV, but 19 missed by over 1 eV, and the worst by 3.9 eV. Sorted afterwards, those with a face that is said to be made neutral by a partly filled plane, or with a warning of a field, did no better than predicting no change, and those with a gap of over 6 eV were about 1.2 eV off. The work and the dipole are unchecked. About a fifth of the library was added after this comparison: most of its magnets, ordered alloys and semimetals, every crystal of over 24 atoms, and those with Pr, Nd or a noble gas.", "properties": {"valence offset": {"bar": "missed, with a mean error in a change of 0.92 eV, against a bar of 0.35 and 1.76 for predicting no change", "least_change_taken_as_resolved": "0.95 eV"}, "conduction offset": {"bar": "missed, with a mean error in a change of 0.70 eV, against a bar of 0.35 and 1.42 for predicting no change", "least_change_taken_as_resolved": "0.95 eV"}}}, "warnings": ["Nothing tests how far the two crystals would react in time, or whether this interface could be grown. Other faces, endings or oxygen contents can give very different values."], "caution": "Some of these results are doubtful; see the notes after them.", "substrate": {"formula": "K2Se3", "space_group": "Cmc2_1", "lattice_lengths_A": [7.626, 10.361, 7.578], "face": "(100)", "cells_in_the_ending": 1, "outer_planes_before_relaxing": "Se₂, K₄Se₂ at 1.9 Å (the cut goes through a plane of Se₄, and leaves it partly filled, with Se₂)", "on_the_relaxed_bare_face": "each element's outermost atom lies at a depth of 0.0 Å for Se and 1.6 Å for K", "hse06_gap_eV": 1.48, "r2scan_rvv10_gap_without_spin_orbit_coupling_eV": 0.92, "spin_orbit_coupling_included": true, "bare_ionisation_energy_eV": 5.68, "bare_electron_affinity_eV": 4.19}, "film": {"formula": "LiTa3O8", "space_group": "C2/c", "lattice_lengths_A": [9.385, 11.5, 5.027], "face": "(110)", "cells_in_the_ending": 1, "outer_planes_before_relaxing": "O, O at 1.3 Å, LiTaO at 1.8 Å, O at 2.1 Å (the cut goes through a plane of O₂, and leaves it partly filled, with O)", "on_the_relaxed_bare_face": "each element's outermost atom lies at a depth of 0.0 Å for O, 1.6 Å for Ta and 2.3 Å for Li", "note": "The lattice lengths are the unstrained crystal's, and the bare levels the strained film's.", "hse06_gap_eV": 4.91, "r2scan_rvv10_gap_without_spin_orbit_coupling_eV": 3.9, "spin_orbit_coupling_included": true, "bare_ionisation_energy_eV": 9.93, "bare_electron_affinity_eV": 5.02}, "fit": "2 cells of LiTa₃O₈(110) on 1 of K₂Se₃(100), with [1-10] along [001], in 78.5 Å² and 204 atoms; the film is strained by +3.2% and +1.9% in the plane and −1.5% along its normal", "values": {"valence_offset_eV": -2.83, "conduction_offset_eV": 0.59, "work_of_separation_J_per_m2": 0.87, "shortest_distance_across_A": 2.57, "interface_dipole_eV": 1.42, "alignment": "straddling (type I), with the lower conduction edge in K₂Se₃ and the higher valence edge in K₂Se₃"}, "standard_errors": {}, "definitions": {"valence_offset_eV": "The film's valence edge less the substrate's.", "conduction_offset_eV": "The film's conduction edge less the substrate's.", "work_of_separation_J_per_m2": "The energy to part the interface into two relaxed slabs, with the film still strained.", "shortest_distance_across_A": "The shortest distance between an atom of the substrate and one of the film.", "interface_dipole_eV": "How far joining raises the film's levels against the substrate's, from where a common vacuum level puts them."}, "search": ["the learned potential PET-MAD, with D3's dispersion, relaxed 32 placings of 2 pairs of endings, and has a work of separation of 0.90 J/m² for this one", "K₂Se₃ ends, before relaxing and in one cell of its face, in Se₂, K₄Se₂ at 1.9 Å (the cut goes through a plane of Se₄, and leaves it partly filled, with Se₂)", "LiTa₃O₈ ends, before relaxing and in one cell of its face, in O, O at 1.3 Å, LiTaO at 1.8 Å, O at 2.1 Å (the cut goes through a plane of O₂, and leaves it partly filled, with O)"], "other_endings": ["in the same DFT with LiTa₃O₈ ending in Li, O at 0.6 Å, O at 1.8 Å, TaO at 2.4 Å (the cut goes through a plane of O₂, and leaves it partly filled, with O), which ranks 0.45 J/m² behind: valence offset −3.05 eV, conduction offset +0.37 eV, dipole −1.01 eV and work of separation 0.38 J/m², with a bare ionisation energy of 7.72 eV for LiTa₃O₈ and Li–Se nearest across (its joined cell's furthest atom, of Se, moved 2.00 Å; less sure, for a rearranged joined cell)"], "bonding": "shortest distance across 2.57 Å (O–K, the film's atom first); contacts within 1.17 times their covalent radii and 0.7 Å of both atoms' shortest: O–K 7.6 per nm² at 2.57–2.85 Å, Li–Se 2.5 per nm² at 2.61–2.76 Å, Ta–Se 2.5 per nm² at 2.78–2.99 Å", "structure": {"cell_A": [[7.578, 0.0, 0.0], [0.0, 10.361, 0.0], [0.0, 0.0, 60.48]], "symbols": "Se Se K K K K Se Se Se Se Se Se K K K K Se Se Se Se Se Se K K K K Se Se Se Se Se Se K K K K Se Se Se Se Se Se K K K K Se Se Se Se Se Se K K K K Se Se Se Se O O Ta Li O O O O Ta Ta O O O O Ta Ta O O O O Li Ta O O O O Ta Li O O O O Ta Ta O O O O Ta Ta O O O O Li Ta O O O O Ta Li O O O O Ta Ta O O O O Ta Ta O O O O Li Ta O O O O Ta Li O O O O Ta Ta O O O O Ta Ta O O O O Li Ta O O O O Ta Li O O O O Ta Ta O O O O Ta Ta O O O O Li Ta O O O O Ta Li O O O O Ta Ta O O O O Ta Ta O O O O Li Ta O O", "substrate_atoms": 60, "positions_from_the_learned_potential_A": [[6.71, 8.29, 7.76], [2.92, 2.08, 7.76], [3.89, 4.42, 9.77], [0.11, 5.94, 9.77], [5.7, 0.88, 9.34], [1.9, 9.48, 9.35], [1.43, 2.34, 9.55], [5.22, 8.02, 9.56], [2.67, 1.67, 11.48], [6.48, 8.69, 11.48], [6.47, 3.44, 11.51], [2.68, 6.92, 11.52], [3.81, 9.5, 13.4], [0.02, 0.86, 13.4], [5.47, 6.21, 13.4], [1.68, 4.15, 13.4], [1.25, 7.36, 13.4], [5.04, 3.0, 13.4], [2.66, 6.83, 15.27], [6.44, 3.53, 15.27], [6.44, 8.71, 15.35], [2.66, 1.65, 15.35], [3.81, 4.32, 17.21], [0.02, 6.04, 17.21], [5.47, 1.03, 17.21], [1.68, 9.33, 17.21], [1.25, 2.18, 17.21], [5.04, 8.18, 17.21], [2.66, 1.65, 19.08], [6.44, 8.71, 19.08], [6.44, 3.53, 19.16], [2.66, 6.83, 19.16], [3.81, 9.5, 21.02], [0.02, 0.86, 21.02], [5.47, 6.21, 21.02], [1.68, 4.15, 21.02], [1.25, 7.36, 21.02], [5.04, 3.0, 21.02], [2.66, 6.83, 22.89], [6.44, 3.53, 22.89], [6.44, 8.71, 22.97], [2.66, 1.65, 22.97], [3.81, 4.32, 24.84], [0.02, 6.04, 24.84], [5.47, 1.03, 24.84], [1.68, 9.33, 24.84], [1.25, 2.18, 24.84], [5.04, 8.18, 24.84], [2.55, 1.67, 26.73], [6.54, 8.67, 26.61], [6.24, 3.52, 26.95], [2.84, 6.83, 26.93], [4.18, 9.83, 28.38], [7.52, 0.99, 28.83], [6.76, 6.41, 28.98], [1.63, 4.15, 28.68], [2.23, 7.42, 29.13], [4.7, 4.0, 28.69], [4.26, 7.56, 30.38], [4.1, 2.21, 30.16], [1.75, 6.9, 52.72], [0.31, 9.9, 51.4], [1.33, 6.35, 51.15], [5.45, 6.26, 50.4], [7.1, 7.27, 50.78], [3.0, 5.29, 50.68], [1.91, 8.04, 50.02], [5.43, 9.46, 50.02], [7.27, 8.92, 49.9], [3.5, 9.01, 49.62], [0.53, 5.41, 48.92], [4.34, 7.23, 49.02], [7.29, 8.04, 48.12], [3.35, 9.87, 47.98], [0.41, 6.43, 47.31], [4.33, 6.46, 47.22], [6.03, 5.72, 47.17], [2.2, 7.31, 47.12], [1.06, 9.95, 46.39], [4.52, 8.05, 46.29], [6.39, 9.01, 46.04], [2.73, 9.05, 46.09], [3.65, 5.48, 45.59], [7.47, 7.14, 45.44], [2.48, 8.34, 44.36], [6.31, 9.99, 44.21], [7.22, 6.42, 43.71], [3.58, 6.46, 43.76], [5.44, 7.42, 43.51], [1.32, 5.52, 43.41], [0.21, 8.17, 42.72], [3.9, 9.76, 42.65], [5.62, 9.05, 42.57], [1.95, 9.02, 42.57], [6.59, 5.6, 41.81], [2.74, 7.39, 41.78], [5.69, 8.16, 40.85], [1.85, 9.95, 40.83], [6.48, 6.53, 40.07], [2.82, 6.49, 40.07], [4.53, 5.78, 39.99], [0.64, 7.38, 39.92], [7.12, 10.03, 39.23], [3.0, 8.12, 39.13], [4.87, 9.09, 38.88], [1.21, 9.13, 38.92], [2.13, 5.56, 38.43], [5.95, 7.21, 38.28], [0.96, 8.42, 37.2], [4.79, 10.07, 37.05], [5.7, 6.5, 36.55], [2.06, 6.54, 36.6], [3.92, 7.5, 36.35], [7.38, 5.6, 36.25], [6.25, 8.25, 35.53], [2.41, 9.81, 35.46], [4.12, 9.1, 35.41], [0.43, 9.11, 35.4], [5.06, 5.7, 34.61], [1.16, 7.47, 34.59], [4.14, 8.25, 33.67], [0.34, 10.07, 33.71], [4.91, 6.54, 32.89], [1.21, 6.55, 32.89], [2.97, 5.89, 32.78], [6.58, 7.48, 32.61], [5.59, 10.2, 32.01], [1.42, 8.2, 31.95], [3.16, 9.15, 32.2], [7.26, 9.22, 31.64], [0.59, 5.62, 31.28], [6.98, 8.86, 29.93], [1.75, 1.72, 52.72], [0.31, 4.72, 51.4], [1.33, 1.17, 51.15], [5.45, 1.08, 50.4], [7.1, 2.09, 50.78], [3.0, 0.11, 50.68], [1.91, 2.86, 50.02], [5.43, 4.28, 50.02], [7.27, 3.74, 49.9], [3.5, 3.83, 49.62], [0.53, 0.23, 48.92], [4.34, 2.05, 49.02], [7.29, 2.86, 48.12], [3.35, 4.69, 47.98], [0.41, 1.25, 47.31], [4.33, 1.28, 47.22], [6.03, 0.54, 47.17], [2.2, 2.13, 47.12], [1.06, 4.77, 46.39], [4.52, 2.86, 46.29], [6.39, 3.83, 46.04], [2.73, 3.87, 46.09], [3.65, 0.3, 45.59], [7.47, 1.96, 45.44], [2.48, 3.16, 44.36], [6.31, 4.81, 44.21], [7.22, 1.24, 43.71], [3.58, 1.28, 43.76], [5.44, 2.24, 43.51], [1.32, 0.34, 43.41], [0.21, 2.99, 42.72], [3.9, 4.58, 42.65], [5.62, 3.87, 42.57], [1.95, 3.84, 42.57], [6.59, 0.42, 41.81], [2.74, 2.21, 41.78], [5.69, 2.98, 40.85], [1.85, 4.77, 40.83], [6.48, 1.35, 40.07], [2.82, 1.31, 40.07], [4.53, 0.6, 39.99], [0.64, 2.2, 39.92], [7.12, 4.85, 39.23], [3.0, 2.94, 39.13], [4.87, 3.91, 38.88], [1.21, 3.95, 38.92], [2.13, 0.38, 38.43], [5.95, 2.03, 38.28], [0.96, 3.24, 37.2], [4.79, 4.89, 37.05], [5.7, 1.32, 36.55], [2.06, 1.36, 36.6], [3.92, 2.32, 36.35], [7.38, 0.42, 36.25], [6.26, 3.06, 35.54], [2.4, 4.64, 35.47], [4.11, 3.93, 35.41], [0.44, 3.92, 35.41], [5.08, 0.52, 34.63], [1.21, 2.27, 34.66], [4.17, 3.09, 33.65], [0.3, 4.89, 33.72], [4.98, 1.38, 32.95], [1.28, 1.4, 32.92], [3.06, 0.76, 32.71], [6.68, 2.28, 32.76], [5.54, 4.95, 32.0], [1.49, 3.07, 32.07], [3.24, 3.97, 32.16], [7.25, 3.97, 31.72], [0.66, 0.49, 31.31], [7.21, 3.35, 30.07]], "relaxed_positions_A": [[6.71, 8.29, 7.76], [2.92, 2.08, 7.76], [3.89, 4.42, 9.77], [0.11, 5.94, 9.77], [5.7, 0.88, 9.34], [1.9, 9.48, 9.35], [1.43, 2.34, 9.55], [5.22, 8.02, 9.56], [2.67, 1.67, 11.48], [6.48, 8.69, 11.48], [6.47, 3.44, 11.51], [2.68, 6.92, 11.52], [3.81, 9.5, 13.4], [0.02, 0.86, 13.4], [5.47, 6.21, 13.4], [1.68, 4.15, 13.4], [1.25, 7.36, 13.4], [5.04, 3.0, 13.4], [2.66, 6.83, 15.27], [6.44, 3.53, 15.27], [6.44, 8.71, 15.35], [2.66, 1.65, 15.35], [3.81, 4.32, 17.21], [0.02, 6.04, 17.21], [5.47, 1.03, 17.21], [1.68, 9.33, 17.21], [1.25, 2.18, 17.21], [5.04, 8.18, 17.21], [2.66, 1.65, 19.08], [6.44, 8.71, 19.08], [6.44, 3.53, 19.16], [2.66, 6.83, 19.16], [3.81, 9.5, 21.02], [0.02, 0.86, 21.02], [5.47, 6.21, 21.02], [1.68, 4.15, 21.02], [1.25, 7.36, 21.02], [5.04, 3.0, 21.02], [2.66, 6.83, 22.89], [6.44, 3.53, 22.89], [6.44, 8.71, 22.97], [2.66, 1.65, 22.97], [3.81, 4.32, 24.84], [0.02, 6.04, 24.84], [5.47, 1.03, 24.84], [1.68, 9.33, 24.84], [1.25, 2.18, 24.84], [5.04, 8.18, 24.84], [2.56, 1.62, 26.71], [6.55, 8.69, 26.61], [6.24, 3.53, 26.98], [2.9, 6.81, 26.97], [4.14, 9.83, 28.34], [7.51, 0.97, 28.82], [6.76, 6.41, 28.95], [1.62, 4.1, 28.57], [2.27, 7.34, 29.17], [4.69, 4.0, 28.7], [4.3, 7.61, 30.43], [4.14, 2.21, 30.21], [1.78, 6.91, 52.75], [0.34, 9.91, 51.43], [1.36, 6.36, 51.18], [5.48, 6.27, 50.43], [7.13, 7.28, 50.82], [3.03, 5.3, 50.72], [1.94, 8.04, 50.05], [5.45, 9.47, 50.05], [7.3, 8.93, 49.93], [3.53, 9.02, 49.66], [0.56, 5.42, 48.95], [4.36, 7.24, 49.05], [7.32, 8.05, 48.15], [3.38, 9.88, 48.01], [0.44, 6.44, 47.34], [4.35, 6.46, 47.26], [6.05, 5.73, 47.2], [2.23, 7.32, 47.16], [1.09, 9.96, 46.42], [4.54, 8.05, 46.32], [6.41, 9.02, 46.07], [2.76, 9.06, 46.12], [3.68, 5.49, 45.62], [7.5, 7.14, 45.47], [2.51, 8.35, 44.39], [6.34, 10.0, 44.24], [7.25, 6.43, 43.75], [3.61, 6.47, 43.79], [5.47, 7.43, 43.54], [1.35, 5.53, 43.44], [0.24, 8.18, 42.75], [3.93, 9.77, 42.68], [5.65, 9.06, 42.6], [1.98, 9.03, 42.6], [6.62, 5.61, 41.84], [2.77, 7.39, 41.82], [5.72, 8.17, 40.88], [1.87, 9.96, 40.86], [6.51, 6.54, 40.1], [2.85, 6.5, 40.1], [4.56, 5.79, 40.02], [0.67, 7.39, 39.95], [7.15, 10.04, 39.26], [3.02, 8.13, 39.16], [4.89, 9.09, 38.91], [1.24, 9.14, 38.96], [2.16, 5.56, 38.46], [5.98, 7.22, 38.31], [0.99, 8.42, 37.23], [4.82, 10.08, 37.08], [5.73, 6.5, 36.59], [2.09, 6.55, 36.63], [3.95, 7.51, 36.38], [7.4, 5.61, 36.28], [6.29, 8.26, 35.58], [2.44, 9.81, 35.49], [4.16, 9.11, 35.43], [0.47, 9.12, 35.42], [5.09, 5.7, 34.65], [1.17, 7.47, 34.61], [4.17, 8.25, 33.71], [0.38, 10.08, 33.74], [4.95, 6.53, 32.9], [1.25, 6.55, 32.9], [3.0, 5.9, 32.8], [6.6, 7.48, 32.63], [5.62, 10.19, 32.07], [1.45, 8.21, 31.99], [3.22, 9.17, 32.23], [7.3, 9.22, 31.65], [0.59, 5.64, 31.31], [7.02, 8.84, 29.95], [1.78, 1.73, 52.75], [0.34, 4.73, 51.43], [1.36, 1.18, 51.18], [5.48, 1.09, 50.43], [7.13, 2.1, 50.82], [3.03, 0.12, 50.72], [1.94, 2.86, 50.05], [5.45, 4.29, 50.05], [7.3, 3.75, 49.93], [3.53, 3.84, 49.66], [0.56, 0.24, 48.95], [4.36, 2.06, 49.05], [7.32, 2.86, 48.15], [3.38, 4.7, 48.01], [0.44, 1.26, 47.34], [4.35, 1.28, 47.26], [6.05, 0.55, 47.2], [2.23, 2.14, 47.16], [1.09, 4.78, 46.42], [4.54, 2.87, 46.32], [6.41, 3.84, 46.07], [2.76, 3.88, 46.12], [3.68, 0.31, 45.62], [7.5, 1.96, 45.47], [2.51, 3.17, 44.39], [6.34, 4.82, 44.24], [7.25, 1.25, 43.75], [3.61, 1.29, 43.79], [5.47, 2.25, 43.54], [1.35, 0.35, 43.44], [0.24, 2.99, 42.75], [3.93, 4.59, 42.68], [5.65, 3.88, 42.6], [1.98, 3.85, 42.6], [6.62, 0.43, 41.84], [2.77, 2.21, 41.82], [5.72, 2.99, 40.88], [1.87, 4.78, 40.86], [6.51, 1.36, 40.1], [2.85, 1.32, 40.1], [4.56, 0.61, 40.02], [0.67, 2.21, 39.95], [7.15, 4.86, 39.26], [3.02, 2.95, 39.16], [4.89, 3.91, 38.91], [1.24, 3.96, 38.96], [2.16, 0.38, 38.46], [5.98, 2.04, 38.31], [0.99, 3.24, 37.23], [4.82, 4.9, 37.08], [5.73, 1.32, 36.59], [2.09, 1.37, 36.63], [3.95, 2.33, 36.38], [7.4, 0.43, 36.28], [6.29, 3.07, 35.58], [2.43, 4.64, 35.5], [4.15, 3.94, 35.44], [0.47, 3.93, 35.43], [5.1, 0.53, 34.66], [1.23, 2.28, 34.68], [4.2, 3.09, 33.7], [0.33, 4.89, 33.75], [5.02, 1.39, 32.95], [1.31, 1.41, 32.94], [3.08, 0.76, 32.75], [6.71, 2.28, 32.77], [5.57, 4.95, 32.04], [1.52, 3.09, 32.1], [3.3, 3.97, 32.17], [7.29, 3.97, 31.71], [0.68, 0.5, 31.33], [7.26, 3.34, 30.07]], "largest_force_eV_per_A": 0.069}, "notes_on_the_results": {"warnings": ["K₂Se₃'s bare levels, and so the dipole, are those of its partly filled plane, and may be far from a real surface's. So may the line-up, where the crystals hardly bond.", "In the slab of LiTa₃O₈, the elements' potentials have shifted from the bulk's by amounts that differ by 0.38 eV, and their mean places its edges.", "LiTa₃O₈'s bare levels, and so the dipole, are those of its partly filled plane, and may be far from a real surface's. So may the line-up, where the crystals hardly bond.", "The joined cell has rearranged, moving an atom of Se in K₂Se₃ by 2.7 Å, and another search could end elsewhere."]}, "run_times": ["structure search with the learned potential PET-MAD and D3 (204 atoms): 766 s on 16 vCPUs (AMD EPYC).", "r²SCAN+rVV10 potentials and edges of a bulk crystal in our DFT code, 2 runs (10 to 24 atoms): 10 to 14 s each on 16 vCPUs (AMD EPYC).", "HSE06 band edges of a bulk crystal in our DFT code (10 atoms): 18 s on 16 vCPUs (AMD EPYC).", "HSE06 band edges of a bulk crystal in our DFT code (24 atoms): 12 s on 60 vCPUs (AMD EPYC).", "r²SCAN+rVV10 relaxation of a slab in our DFT code, 5 runs (60 to 204 atoms): 65 to 1,105 s each on 16 vCPUs (AMD EPYC, Intel Xeon).", "r²SCAN+rVV10 single point of a slab in our DFT code, 5 runs (60 to 204 atoms): 49 to 394 s each on 16 vCPUs (AMD EPYC, Intel Xeon)."]}